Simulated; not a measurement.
{"capacitor": "A film of wurtzite Al₀.₆₇Sc₀.₃₃N (0001), 8 cation planes thick, at the polar bulk's lattice, between Ti-ended TiN(111) electrodes, polarised upwards, with one added H atom in the layer of cation plane 2", "model": "It's a periodic stack at 0 K, which starts as one domain with abrupt, coherent interfaces, though the search may move their outermost anions. One slab of the electrode joins the film's top to the next image's bottom, which shorts the capacitor. The cell's area is 55.3 Å², each plane has 6 of the film's cations, and the electrodes are strained onto it. The alloy is one ordered arrangement, with the same composition in every layer, and its rarer cations in zigzag chains of neighbours across the film, so its gap can differ from a random alloy's. Unless a change is named, the film starts stoichiometric, in whole bilayers. Polarisation is counted from the flat, layered form's, so it points to the metal-polar face.", "method": "Plane-wave PAW DFT in VASP 6.6.1 at 520 eV, with 3 irreducible k-points, Gaussian smearing of 0.15 eV and no spin. For each face the learned potential PET-MAD proposed structures, from a basin-hopping search of the registry and the outermost atoms' places, at one orientation of the electrode. Where it found several low ones, they were ranked by three DFT steps each, in a film of 6 cation planes whose middle was held as in the bulk. The whole stack's atoms and its third cell vector were then relaxed in r²SCAN+rVV10, with PET-MAD proposing the steps. Every other method is a single point on that structure. In that relaxed stack PET-MAD tried 24 places for the atom. PET-MAD can miss a charged form or a better site, so a last start was copied from the ion that DFT found in another of our calculations. After three DFT steps the potential's best starts, and then that one, had 0.39 eV, 0.56 eV and 0.00 eV over the one that was relaxed in r²SCAN+rVV10, as a neutral cell. The defect repeats every 55 Å² (1.8×10¹⁴ cm⁻²), with its nearest image 5.6 Å away. A defect can trade electrons with the electrodes, and a charged one is then a sheet of charge, which can cost more than a dilute one would. The H comes from H₂ at 0 K, with no zero-point energy or correction of the molecule's binding. Where atoms took each other's sites, the defect is given where it ended. The bands' shifts are those of the electrostatic potential at the cations. A barrier is the distance from the Fermi level to the film's band edge, extrapolated to its outermost cations along the straight line of the electrostatic potential at its middle's atoms, whose slope is the field. In a polar (001) fluorite that line is fitted with a tail from each face, which falls to 31% a plane, so its field is the one that the middle would have without the faces' distortions. r²SCAN+rVV10's edges are those of a crystal that repeats the film's middle, on a Γ-centred mesh and without spin–orbit coupling. A layer's offset is null where it lacks a fifth or more of the bulk's anions.", "known_errors": "These energies have no measured values to be checked against. Faces of nearly the same energy can have very different barriers, and the search can miss a lower one. Between HfO₂, Hf₀.₅Zr₀.₅O₂ and ZrO₂ on one electrode, beyond the usual shift between those films, 30% of the barriers differed by over 0.25 eV (14% of their mean), and the worst by 2.5 eV, which can reverse the change on switching. So such a difference may come from the face that was found, and not from the film or electrode.", "numerical_checks": "The relaxation took 2 DFT points, and left a largest force of 0.016 eV/Å. A single point with spin ended with no moment over 0.05 µB.", "doubts": ["The electrode is strained by up to 5.6%."], "the_film's_bulk": {"lattice": "stress-free", "atoms_in_its_cell": 12, "that_cell's_r²SCAN+rVV10_edges_A": [5.636, 5.657, 4.96], "angles_deg": [90.0, 90.0, 119.9], "gaps_eV": {"r²SCAN+rVV10": 3.28, "PBEsol": 2.8, "LDA": 2.75, "RPBE": 2.94, "TASK": 3.93, "HSE06": 4.2}, "the_polar_phase's_r²SCAN+rVV10_polarisation_across_the_film_uC_per_cm2": 106.3, "its_PBEsol_optical_permittivity": 5.7}, "the_electrodes": {"crystal": "rock-salt TiN", "face": "Ti-ended TiN(111)", "r²SCAN+rVV10_bulk_a_b_c_A": [4.222, 4.222, 4.222], "principal_strains_to_fit_the_film_percent": [-5.1, -5.6], "atomic_planes": 7, "atoms_in_its_first_plane": {"Ti": 8}}, "energy_to_make_it_eV": {"r²SCAN+rVV10": 1.33, "PBEsol": 1.18, "LDA": 1.05, "RPBE": 1.51, "the_methods_agree_in_sign": "yes", "PBEsol_on_a_finer_k-mesh": 1.18}, "without_the_defect": {"outcome": "It stays polar, with 106% of the bulk's polarisation across its middle.", "r²SCAN+rVV10_barriers_at_the_bottom_and_top_eV": {"for_electrons": [0.73, 1.78], "for_holes": [2.67, 1.62]}, "r²SCAN+rVV10_upward_field_MV_per_cm": 6.0}, "r²SCAN+rVV10_surroundings": {"the_moved_or_added_atom": {"height_above_the_bottom_cation_plane_A": 3.16, "its_nearest_atoms_A": "Sc 1.85; Al 1.90; Al 1.92; N 2.27; N 2.29; N 2.33; N 2.38; N 2.40", "Bader_charge_e": -0.69}, "electrons_that_the_electrode's_own_atoms_gain_at_the_bottom_and_top_by_Bader": [-0.3, -0.02], "cation_planes_from_the_bottom": {"height_A": [0.0, 2.51, 4.99, 7.47, 9.97, 12.45, 14.93, 17.43], "cations'_offset_above_their_layer's_anions_A": [0.71, 0.6, 0.51, 0.52, 0.52, 0.52, 0.51, 0.55], "that_offset_in_the_bulk_A": [0.5, 0.5, 0.5, 0.5, 0.5, 0.5, 0.5, 0.5], "states_at_the_Fermi_level_per_eV_and_cation": [0.074, 0.0055, 0.001, 0.00013, 0.00022, 0.001, 0.0067, 0.024], "cations'_mean_Bader_charge_e": [2.16, 2.22, 2.23, 2.23, 2.23, 2.23, 2.22, 1.76], "that_offset_without_the_defect_A": [0.63, 0.53, 0.53, 0.54, 0.54, 0.54, 0.53, 0.56], "the_defect's_shift_of_the_bands_against_the_Fermi_level_eV": [0.1, 0.48, 0.46, 0.37, 0.29, 0.2, 0.11, 0.05]}}, "r²SCAN+rVV10_structure": {"formula": "Sc16N72Al32Ti32H1", "cell_A": [[5.636, 0.0, 0.0], [0.0, 9.81, 0.0], [0.214, -4.912, 29.987]], "only_these_atoms_are_printed": "those within 4.5 Å of the defect", "atoms_x_y_z_A": "N 1.73 6.69 -0.88; N 1.98 9.80 -0.33; Al 5.60 6.55 -0.05; Al 2.81 8.15 -0.01; Sc 5.55 0.02 0.00; N 0.13 6.66 1.76; N 3.04 7.97 1.80; N 2.92 1.86 1.82; N 5.44 0.09 2.04; N 2.67 4.94 2.17; Sc 1.96 9.72 2.44; Sc 4.78 4.94 2.44; Al 4.67 1.73 2.51; Al 4.84 8.14 2.53; Al 1.86 6.71 2.58; H 0.99 8.32 3.16; N 4.65 1.78 4.37; N 4.60 7.96 4.40; N 1.82 6.64 4.47; N 4.89 4.88 4.57; N 2.11 0.02 4.63; Sc 5.63 9.76 4.85; Sc 2.79 4.88 4.92; Al 2.88 1.68 5.03; Al 2.85 8.11 5.04; Al 0.03 6.56 5.05; N 0.11 6.66 6.91; N 2.93 8.02 6.91; N 5.52 9.79 7.02"}, "run_times": ["r²SCAN+rVV10 relaxation of the film's bulk crystal in VASP (12 atoms): 1,844 s on 32 vCPUs (AMD EPYC).", "r²SCAN+rVV10, PBEsol, LDA, RPBE, TASK band edges of the film's bulk crystal in VASP (12 atoms): 82 s on 32 vCPUs (Intel Xeon).", "HSE06 band edges of the film's bulk crystal in VASP (12 atoms): 927 s on 32 vCPUs (AMD EPYC).", "r²SCAN+rVV10 Berry phases and PBEsol optical permittivity of the film's bulk crystal in VASP (12 atoms): 672 s on 32 vCPUs (AMD EPYC).", "r²SCAN+rVV10 relaxation of an electrode's bulk crystal in VASP (8 atoms): 752 s on 16 vCPUs (AMD EPYC).", "r²SCAN+rVV10 relaxation and single points of a molecule in VASP (2 atoms): 117 s on 16 vCPUs (AMD EPYC).", "search for an interface's structure with the learned potential PET-MAD, 2 runs (104 atoms): 495 to 572 s each on 32 vCPUs (AMD EPYC, Intel Xeon).", "first relaxation of a capacitor with the learned potential PET-MAD, 5 runs (128 to 152 atoms): 16 to 29 s each on 8 vCPUs (AMD EPYC).", "r²SCAN+rVV10 relaxation of a capacitor in VASP, with steps from PET-MAD, 8 runs (128 to 153 atoms): 724 to 3,572 s each on 32 vCPUs (AMD EPYC, Intel Xeon).", "search for a defect's site with the learned potential PET-MAD (152 atoms): 113 s on 32 vCPUs (Intel Xeon).", "r²SCAN+rVV10 single point of a capacitor in VASP, with Bader charges by critic2, 2 runs (152 to 153 atoms): 933 to 1,287 s each on 32 vCPUs (Intel Xeon).", "PBEsol, LDA, RPBE single points of a capacitor in VASP, 2 runs (152 to 153 atoms): 909 to 1,207 s each on 32 vCPUs (AMD EPYC, Intel Xeon).", "PBEsol single point of a capacitor in VASP, 2 runs (152 to 153 atoms): 891 to 941 s each on 32 vCPUs (Intel Xeon).", "r²SCAN+rVV10 single point of a capacitor with spin in VASP, 2 runs (152 to 153 atoms): 2,664 to 2,960 s each on 32 vCPUs (AMD EPYC).", "TASK single point of a capacitor in VASP (152 atoms): 976 s on 32 vCPUs (AMD EPYC).", "r²SCAN+rVV10 band edges and Berry phase of a crystal that repeats the film's middle in VASP (12 atoms): 92 s on 32 vCPUs (AMD EPYC)."]}